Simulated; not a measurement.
{"material": "R32 Ga₇Te₁₀(01-12) on F-43m ZnSe(110)", "family": "junctions of semiconductors and insulators", "design": {"substrate": "ZnSe", "film": "Ga7Te10", "fit": 1}, "method": "One abrupt interface between two stoichiometric slabs in vacuum, at 0 K, with the film strained to the substrate. Indices are on the axes of each space group's standard setting. Each crystal was relaxed beforehand in r²SCAN+rVV10 in VASP. The learned potential PET-MAD ranked its faces and endings, and with D3 chose the arrangement, and but for magnetic metals and some other magnets set the film's thinning and inner displacements and each slab's far face, which DFT holds as they are. r²SCAN+rVV10 in our DFT code (PAW, 480 eV, dipole correction) relaxed up to 6 Å on each side of the interface, and the same atoms of each slab alone, for up to three pairs of endings. The values are those of the pair with the highest work of separation less the cost of its two cuts, which is the potential's less what the bare slabs gain in DFT. Band edges are those of the unstrained bulk crystals in HSE06, plus any spin–orbit shift from r²SCAN in VASP, lined up by the atoms' potentials in each slab's middle, and followed to the interface along any field there.", "check_against_measurements": {"summary": "The valence offsets were compared with published measurements on 103 pairs, whatever face was measured, and the conduction offsets on 40, many of them derived from measured gaps. They were 0.91 and 0.93 eV off (root mean square). Half of the valence offsets were within 0.38 eV, but 19 missed by over 1 eV, and the worst by 3.9 eV. Sorted afterwards, those with a face that is said to be made neutral by a partly filled plane, or with a warning of a field, did no better than predicting no change, and those with a gap of over 6 eV were about 1.2 eV off. The work and the dipole are unchecked. About a fifth of the library was added after this comparison: most of its magnets, ordered alloys and semimetals, every crystal of over 24 atoms, and those with Pr, Nd or a noble gas.", "properties": {"valence offset": {"bar": "missed, with a mean error in a change of 0.92 eV, against a bar of 0.35 and 1.76 for predicting no change", "least_change_taken_as_resolved": "0.95 eV"}, "conduction offset": {"bar": "missed, with a mean error in a change of 0.70 eV, against a bar of 0.35 and 1.42 for predicting no change", "least_change_taken_as_resolved": "0.95 eV"}}}, "known_limit": "Our DFT code often warns that a k-mesh, which is shifted off Γ, lacks the crystal's symmetry. For 107 bulk crystals with that warning, the HSE06 gaps were within 0.1 eV of VASP's. Its effect on the slabs is untested.", "warnings": ["Only those faces of Ga₇Te₁₀ that have small cells were tried, so it may have one of lower energy.", "Nothing tests how far the two crystals would react in time, or whether this interface could be grown. Other faces, endings or oxygen contents can give very different values."], "caution": "Some of these results are doubtful; see the notes after them.", "substrate": {"formula": "ZnSe", "space_group": "F-43m", "lattice_lengths_A": [5.645, 5.645, 5.645], "face": "(110)", "cells_in_the_ending": 1, "outer_planes_before_relaxing": "ZnSe, ZnSe at 2.0 Å", "on_the_relaxed_bare_face": "each element's outermost atom lies at a depth of 0.0 Å for Se and 0.6 Å for Zn", "hse06_gap_eV": 2.34, "r2scan_rvv10_gap_without_spin_orbit_coupling_eV": 1.87, "spin_orbit_coupling_included": true, "bare_ionisation_energy_eV": 6.18, "bare_electron_affinity_eV": 3.84}, "film": {"formula": "Ga7Te10", "space_group": "R32", "lattice_lengths_A": [14.383, 14.383, 17.891], "face": "(01-12)", "cells_in_the_ending": 1, "outer_planes_before_relaxing": "Te, Ga₂Te at 0.7 Å, GaTe at 1.1 Å, Te₂ at 1.6 Å (the cut goes through a plane of Te₂, and leaves it partly filled, with Te)", "on_the_relaxed_bare_face": "each element's outermost atom lies at a depth of 0.0 Å for Te and 0.8 Å for Ga", "note": "The lattice lengths are the unstrained crystal's, and the bare levels the strained film's.", "hse06_gap_eV": 1.49, "r2scan_rvv10_gap_without_spin_orbit_coupling_eV": 1.15, "spin_orbit_coupling_included": true, "bare_ionisation_energy_eV": 5.29, "bare_electron_affinity_eV": 3.8}, "fit": "1 cell of Ga₇Te₁₀(01-12) on 6 of ZnSe(110), with [01-1-1] along [1-1-1], in 135.2 Å² and 256 atoms; the film is strained by −3.9% and −4.4% in the plane and +2.6% along its normal", "values": {"valence_offset_eV": 0.83, "conduction_offset_eV": -0.03, "work_of_separation_J_per_m2": 0.32, "shortest_distance_across_A": 2.57, "interface_dipole_eV": -0.07, "alignment": "between types I and II, as the two conduction edges are nearly level"}, "standard_errors": {"valence_offset_eV": 0.12, "conduction_offset_eV": 0.12, "interface_dipole_eV": 0.12}, "definitions": {"valence_offset_eV": "The film's valence edge less the substrate's.", "conduction_offset_eV": "The film's conduction edge less the substrate's.", "work_of_separation_J_per_m2": "The energy to part the interface into two relaxed slabs, with the film still strained.", "shortest_distance_across_A": "The shortest distance between an atom of the substrate and one of the film.", "interface_dipole_eV": "How far joining raises the film's levels against the substrate's, from where a common vacuum level puts them.", "standard_errors": "Rough allowances for tied endings, a field in a slab, charge in r²SCAN's bands or a semimetal's gap on the k-mesh. They aren't statistical, and leave out the method's own error."}, "search": ["the learned potential PET-MAD, with D3's dispersion, relaxed 32 placings, and has a work of separation of 0.35 J/m² for this one", "ZnSe ends, before relaxing and in one cell of its face, in ZnSe, ZnSe at 2.0 Å", "Ga₇Te₁₀ ends, before relaxing and in one cell of its face, in Te, Ga₂Te at 0.7 Å, GaTe at 1.1 Å, Te₂ at 1.6 Å (the cut goes through a plane of Te₂, and leaves it partly filled, with Te)", "Ga₇Te₁₀ is chiral, and the search may have laid it in either hand"], "other_endings": [], "bonding": "shortest distance across 2.57 Å (Ga–Se, the film's atom first); contacts within 1.17 times their covalent radii and 0.7 Å of both atoms' shortest: Ga–Se 0.7 per nm² at 2.57 Å, Te–Zn 1.5 per nm² at 2.64–2.81 Å", "structure": {"cell_A": [[7.983, 5.645, 0.0], [-7.983, 11.289, 0.0], [0.0, 0.0, 64.0]], "symbols": "Zn Se Zn Se Zn Se Zn Se Zn Se Zn Se Zn Se Zn Se Zn Se Zn Se Zn Se Zn Se Zn Se Zn Se Zn Se Zn Se Zn Se Zn Se Zn Se Zn Se Zn Se Zn Se Zn Se Zn Se Zn Se Zn Se Zn Se Zn Se Zn Se Zn Se Zn Se Zn Se Zn Se Zn Se Zn Se Zn Se Zn Se Zn Se Zn Se Zn Se Zn Se Zn Se Zn Se Zn Se Zn Se Zn Se Zn Se Zn Se Zn Se Zn Se Zn Se Zn Se Zn Se Zn Se Zn Se Zn Se Zn Se Zn Se Zn Se Zn Se Te Ga Ga Te Ga Te Te Te Te Ga Te Te Te Ga Te Ga Ga Ga Ga Te Ga Te Te Te Ga Te Te Te Te Ga Te Ga Ga Te Te Ga Ga Te Ga Te Te Te Te Ga Te Te Te Ga Te Ga Ga Ga Ga Te Ga Te Te Te Ga Te Te Te Te Ga Te Ga Ga Te Te Ga Ga Te Ga Te Te Te Te Ga Te Te Te Ga Te Ga Ga Ga Ga Te Ga Te Te Te Ga Te Te Te Te Ga Te Ga Ga Te Te Ga Ga Te Ga Te Te Te Te Ga Te Te Te Ga Te Ga Ga Ga Ga Te Ga Te Te Te Ga Te Te Te Te Ga Te Ga Ga Te", "substrate_atoms": 120, "positions_from_the_learned_potential_A": [[-2.0, 8.88, 7.7], [-0.0, 10.0, 7.06], [3.99, 11.28, 9.13], [-2.0, 7.05, 9.23], [-1.99, 8.48, 11.23], [-3.99, 9.9, 11.19], [-3.99, 5.64, 13.2], [-2.0, 7.06, 13.2], [-2.0, 8.47, 15.2], [-3.99, 9.88, 15.2], [-3.99, 5.64, 17.19], [-2.0, 7.06, 17.19], [-2.0, 8.47, 19.19], [-3.99, 9.88, 19.19], [3.98, 11.29, 21.15], [-2.02, 7.08, 21.21], [-2.01, 8.44, 23.26], [-3.99, 9.91, 23.2], [-4.01, 5.93, 24.63], [-2.05, 7.06, 25.27], [-2.0, 14.53, 7.7], [-0.0, 15.65, 7.06], [-3.99, 11.28, 9.13], [-2.0, 12.7, 9.23], [-1.99, 14.12, 11.23], [3.99, 4.25, 11.19], [-3.99, 11.29, 13.2], [-2.0, 12.7, 13.2], [-2.0, 14.11, 15.2], [3.99, 4.23, 15.2], [-3.99, 11.29, 17.19], [-2.0, 12.7, 17.19], [-2.0, 14.11, 19.19], [3.99, 4.23, 19.19], [-3.97, 11.3, 21.16], [-1.98, 12.72, 21.23], [-1.98, 14.11, 23.27], [4.07, 4.32, 23.28], [-3.89, 11.72, 24.75], [-1.93, 12.85, 25.39], [1.99, 3.24, 7.7], [3.99, 4.36, 7.06], [0.0, 16.92, 9.13], [-5.99, 12.7, 9.23], [2.0, 2.83, 11.23], [0.0, 4.25, 11.19], [0.0, 0.0, 13.2], [2.0, 1.41, 13.2], [2.0, 2.82, 15.2], [0.0, 4.23, 15.2], [0.0, 0.0, 17.19], [2.0, 1.41, 17.19], [2.0, 2.82, 19.19], [0.0, 4.23, 19.19], [0.02, 0.02, 21.15], [2.02, 1.45, 21.24], [2.06, 3.02, 23.13], [-0.03, 4.21, 23.09], [-0.05, 0.14, 25.0], [2.04, 1.63, 25.22], [1.99, 8.88, 7.7], [3.99, 10.0, 7.06], [0.0, 5.63, 9.13], [2.0, 7.05, 9.23], [2.0, 8.48, 11.23], [0.0, 9.9, 11.19], [0.0, 5.64, 13.2], [2.0, 7.06, 13.2], [2.0, 8.47, 15.2], [-0.0, 9.88, 15.2], [0.0, 5.64, 17.19], [2.0, 7.06, 17.19], [2.0, 8.47, 19.19], [-0.0, 9.88, 19.19], [-0.01, 5.68, 21.13], [2.0, 7.05, 21.19], [2.0, 8.35, 23.27], [0.01, 9.82, 23.17], [-0.04, 5.97, 24.67], [1.96, 7.05, 25.31], [-5.99, 8.88, 7.7], [-3.99, 10.0, 7.06], [0.0, 11.28, 9.13], [2.0, 12.7, 9.23], [-5.99, 8.48, 11.23], [0.0, 15.54, 11.19], [0.0, 11.29, 13.2], [2.0, 12.7, 13.2], [2.0, 14.11, 15.2], [0.0, 15.52, 15.2], [0.0, 11.29, 17.19], [2.0, 12.7, 17.19], [2.0, 14.11, 19.19], [0.0, 15.52, 19.19], [0.0, 11.28, 21.17], [2.0, 12.71, 21.19], [1.98, 14.12, 23.2], [0.01, 15.54, 23.14], [0.0, 11.66, 24.68], [2.03, 12.77, 25.22], [-2.0, 3.24, 7.7], [-0.0, 4.36, 7.06], [3.99, 5.63, 9.13], [5.99, 7.05, 9.23], [-1.99, 2.83, 11.23], [3.99, 9.9, 11.19], [3.99, 5.64, 13.2], [5.99, 7.06, 13.2], [5.99, 8.47, 15.2], [3.99, 9.88, 15.2], [3.99, 5.64, 17.19], [5.99, 7.06, 17.19], [-2.0, 2.82, 19.19], [3.99, 9.88, 19.19], [4.01, 5.63, 21.19], [6.0, 7.04, 21.16], [5.99, 8.38, 23.18], [3.98, 9.78, 23.1], [4.1, 5.84, 25.25], [6.05, 7.25, 25.27], [-2.34, 12.42, 56.94], [-1.22, 8.25, 55.76], [-1.14, 14.83, 56.41], [-0.87, 5.68, 56.0], [1.5, 5.15, 55.04], [-3.69, 8.79, 55.56], [2.36, 2.9, 55.66], [6.13, 7.69, 55.23], [0.74, 9.74, 55.42], [-0.87, 11.74, 54.98], [1.01, 13.49, 54.38], [5.44, 3.92, 53.94], [3.85, 10.36, 53.79], [0.43, 2.09, 54.07], [2.46, 6.88, 53.39], [-1.77, 5.53, 53.43], [5.1, 6.41, 53.24], [-3.05, 9.22, 53.09], [-0.22, 15.25, 52.82], [-2.49, 11.73, 52.79], [2.4, 12.08, 52.58], [-6.5, 11.49, 52.67], [-1.06, 7.73, 52.14], [-0.28, 3.86, 52.08], [1.83, 5.26, 51.37], [3.32, 3.1, 51.27], [-4.78, 8.55, 51.21], [1.02, 10.55, 50.89], [5.6, 6.83, 50.72], [-1.21, 11.89, 50.45], [-0.47, 14.42, 50.3], [-2.71, 7.34, 50.08], [5.25, 4.41, 50.03], [1.5, 6.91, 49.42], [-3.06, 4.91, 49.41], [2.58, 2.54, 48.81], [2.51, 11.01, 48.75], [-4.94, 11.28, 48.53], [-2.31, 11.14, 48.38], [0.19, 3.04, 48.12], [-1.79, 8.59, 47.94], [2.04, 13.37, 47.63], [4.43, 3.94, 47.54], [2.91, 6.09, 47.43], [4.92, 7.71, 46.9], [1.53, 9.59, 46.72], [-0.19, 16.0, 46.33], [-3.69, 7.78, 46.29], [-1.67, 12.37, 46.08], [-5.79, 11.21, 46.01], [0.88, 11.95, 45.7], [0.85, 3.47, 45.68], [3.77, 9.5, 45.37], [1.32, 6.02, 45.3], [6.31, 6.38, 45.09], [-2.63, 5.82, 45.05], [2.85, 2.07, 44.67], [-4.47, 9.54, 44.48], [-2.27, 10.88, 43.96], [-0.76, 8.73, 43.84], [-0.87, 2.85, 43.75], [4.93, 4.85, 43.43], [1.52, 12.42, 43.27], [2.7, 6.19, 42.99], [3.43, 8.72, 42.85], [1.2, 1.63, 42.62], [1.17, 10.0, 42.58], [-2.57, 12.5, 41.97], [-7.14, 10.49, 41.96], [-1.49, 8.13, 41.36], [6.42, 5.31, 41.3], [-1.03, 5.57, 41.08], [1.6, 5.43, 40.93], [-3.89, 8.62, 40.67], [2.12, 2.88, 40.49], [5.94, 7.66, 40.18], [0.35, 9.53, 40.09], [-1.16, 11.67, 39.97], [0.84, 13.29, 39.45], [5.44, 3.88, 39.26], [3.72, 10.3, 38.88], [0.22, 2.08, 38.84], [2.23, 6.66, 38.63], [-1.88, 5.5, 38.56], [4.79, 6.25, 38.25], [-3.23, 9.06, 38.23], [-0.3, 15.08, 37.91], [-2.76, 11.6, 37.84], [2.24, 11.97, 37.64], [-6.7, 11.4, 37.6], [-1.22, 7.65, 37.22], [-0.57, 3.84, 37.03], [1.64, 5.17, 36.5], [3.15, 3.03, 36.39], [-4.94, 8.44, 36.3], [0.85, 10.43, 35.98], [5.43, 6.71, 35.81], [-1.37, 11.77, 35.54], [-0.64, 14.3, 35.4], [-2.88, 7.22, 35.17], [5.08, 4.29, 35.12], [1.34, 6.79, 34.52], [-3.23, 4.79, 34.51], [2.42, 2.42, 33.9], [2.34, 10.89, 33.85], [-5.11, 11.16, 33.62], [-2.48, 11.02, 33.48], [0.02, 2.92, 33.21], [-1.95, 8.47, 33.04], [1.9, 13.3, 32.84], [4.25, 3.82, 32.64], [2.7, 5.96, 32.53], [4.76, 7.27, 31.43], [1.43, 9.48, 31.78], [-0.43, 15.97, 31.17], [-3.85, 7.59, 31.44], [-1.83, 12.29, 31.2], [-5.96, 11.07, 31.08], [0.74, 11.9, 30.95], [0.63, 3.18, 30.68], [3.76, 9.52, 30.52], [1.1, 5.81, 30.4], [6.83, 5.44, 28.8], [-2.58, 5.76, 30.24], [-5.14, 13.22, 29.75], [-4.59, 9.34, 29.59], [-2.19, 10.2, 29.74], [-1.01, 8.62, 28.2], [-0.85, 2.53, 28.54], [4.53, 4.61, 27.78], [1.22, 12.38, 28.49], [3.39, 6.4, 29.24], [3.43, 8.76, 27.97], [1.37, 1.35, 27.61], [1.16, 9.87, 28.28], [0.68, 15.8, 27.19]], "relaxed_positions_A": [[-2.0, 8.88, 7.7], [-0.0, 10.0, 7.06], [3.99, 11.28, 9.13], [-2.0, 7.05, 9.23], [-1.99, 8.48, 11.23], [-3.99, 9.9, 11.19], [-3.99, 5.64, 13.2], [-2.0, 7.06, 13.2], [-2.0, 8.47, 15.2], [-3.99, 9.88, 15.2], [-3.99, 5.64, 17.19], [-2.0, 7.06, 17.19], [-2.0, 8.47, 19.19], [-3.99, 9.88, 19.19], [3.98, 11.29, 21.16], [-2.02, 7.08, 21.2], [-2.01, 8.44, 23.27], [-3.99, 9.9, 23.19], [-4.0, 5.92, 24.62], [-2.04, 7.06, 25.27], [-2.0, 14.53, 7.7], [-0.0, 15.65, 7.06], [-3.99, 11.28, 9.13], [-2.0, 12.7, 9.23], [-1.99, 14.12, 11.23], [3.99, 4.25, 11.19], [-3.99, 11.29, 13.2], [-2.0, 12.7, 13.2], [-2.0, 14.11, 15.2], [3.99, 4.23, 15.2], [-3.99, 11.29, 17.19], [-2.0, 12.7, 17.19], [-2.0, 14.11, 19.19], [3.99, 4.23, 19.19], [-3.97, 11.31, 21.16], [-1.98, 12.73, 21.23], [-1.98, 14.12, 23.28], [4.08, 4.34, 23.27], [-3.9, 11.73, 24.73], [-1.94, 12.85, 25.39], [1.99, 3.24, 7.7], [3.99, 4.36, 7.06], [0.0, 16.92, 9.13], [-5.99, 12.7, 9.23], [2.0, 2.83, 11.23], [0.0, 4.25, 11.19], [0.0, 0.0, 13.2], [2.0, 1.41, 13.2], [2.0, 2.82, 15.2], [0.0, 4.23, 15.2], [0.0, 0.0, 17.19], [2.0, 1.41, 17.19], [2.0, 2.82, 19.19], [0.0, 4.23, 19.19], [0.03, 0.03, 21.16], [2.03, 1.45, 21.22], [2.08, 3.01, 23.14], [-0.02, 4.21, 23.07], [-0.04, 0.15, 25.0], [2.04, 1.63, 25.18], [1.99, 8.88, 7.7], [3.99, 10.0, 7.06], [0.0, 5.63, 9.13], [2.0, 7.05, 9.23], [2.0, 8.48, 11.23], [0.0, 9.9, 11.19], [0.0, 5.64, 13.2], [2.0, 7.06, 13.2], [2.0, 8.47, 15.2], [0.0, 9.88, 15.2], [0.0, 5.64, 17.19], [2.0, 7.06, 17.19], [2.0, 8.47, 19.19], [0.0, 9.88, 19.19], [-0.01, 5.69, 21.13], [2.0, 7.05, 21.19], [2.0, 8.34, 23.29], [0.01, 9.82, 23.17], [-0.03, 5.96, 24.67], [1.96, 7.04, 25.33], [-5.99, 8.88, 7.7], [-3.99, 10.0, 7.06], [0.0, 11.28, 9.13], [2.0, 12.7, 9.23], [-5.99, 8.48, 11.23], [0.0, 15.54, 11.19], [0.0, 11.29, 13.2], [2.0, 12.7, 13.2], [2.0, 14.11, 15.2], [0.0, 15.52, 15.2], [0.0, 11.29, 17.19], [2.0, 12.7, 17.19], [2.0, 14.11, 19.19], [0.0, 15.52, 19.19], [0.0, 11.28, 21.18], [1.99, 12.71, 21.19], [1.98, 14.12, 23.21], [0.01, 15.55, 23.13], [-0.0, 11.66, 24.69], [2.03, 12.77, 25.22], [-2.0, 3.24, 7.7], [-0.0, 4.36, 7.06], [3.99, 5.63, 9.13], [5.99, 7.05, 9.23], [-1.99, 2.83, 11.23], [3.99, 9.9, 11.19], [3.99, 5.64, 13.2], [5.99, 7.06, 13.2], [5.99, 8.47, 15.2], [3.99, 9.88, 15.2], [3.99, 5.64, 17.19], [5.99, 7.06, 17.19], [-2.0, 2.82, 19.19], [3.99, 9.88, 19.19], [4.01, 5.64, 21.2], [6.0, 7.05, 21.15], [6.0, 8.38, 23.19], [3.98, 9.77, 23.09], [4.11, 5.84, 25.28], [6.06, 7.26, 25.27], [-2.37, 12.42, 56.97], [-1.25, 8.25, 55.8], [-1.16, 14.82, 56.44], [-0.9, 5.67, 56.04], [1.47, 5.15, 55.08], [-3.71, 8.79, 55.59], [2.33, 2.89, 55.7], [6.1, 7.68, 55.27], [0.71, 9.73, 55.45], [-0.9, 11.73, 55.02], [0.98, 13.48, 54.42], [5.41, 3.91, 53.98], [3.82, 10.35, 53.83], [0.4, 2.09, 54.11], [2.44, 6.88, 53.43], [-1.79, 5.52, 53.47], [5.07, 6.4, 53.28], [-3.08, 9.22, 53.13], [-0.25, 15.24, 52.86], [-2.52, 11.73, 52.83], [2.37, 12.08, 52.61], [-6.53, 11.49, 52.7], [-1.09, 7.72, 52.18], [-0.31, 3.86, 52.12], [1.8, 5.26, 51.41], [3.29, 3.1, 51.31], [-4.81, 8.55, 51.24], [0.99, 10.55, 50.93], [5.57, 6.82, 50.76], [-1.23, 11.89, 50.49], [-0.5, 14.41, 50.34], [-2.74, 7.33, 50.12], [5.22, 4.4, 50.07], [1.48, 6.91, 49.46], [-3.09, 4.9, 49.45], [2.55, 2.53, 48.85], [2.48, 11.0, 48.79], [-4.97, 11.27, 48.57], [-2.34, 11.13, 48.42], [0.16, 3.03, 48.16], [-1.82, 8.58, 47.98], [2.01, 13.36, 47.67], [4.4, 3.94, 47.58], [2.88, 6.08, 47.46], [4.89, 7.7, 46.94], [1.5, 9.58, 46.75], [-0.21, 16.0, 46.37], [-3.72, 7.78, 46.33], [-1.7, 12.36, 46.12], [-5.82, 11.2, 46.05], [0.85, 11.95, 45.74], [0.82, 3.47, 45.72], [3.74, 9.49, 45.41], [1.29, 6.01, 45.33], [6.29, 6.37, 45.13], [-2.65, 5.81, 45.09], [2.83, 2.06, 44.71], [-4.5, 9.53, 44.52], [-2.3, 10.87, 43.99], [-0.79, 8.73, 43.88], [-0.9, 2.84, 43.79], [4.9, 4.84, 43.47], [1.49, 12.41, 43.3], [2.67, 6.18, 43.03], [3.41, 8.71, 42.89], [1.17, 1.63, 42.66], [1.15, 9.99, 42.61], [-2.6, 12.49, 42.01], [-7.16, 10.49, 42.0], [-1.52, 8.12, 41.39], [6.39, 5.3, 41.34], [-1.06, 5.57, 41.11], [1.57, 5.43, 40.97], [-3.92, 8.62, 40.7], [2.09, 2.88, 40.53], [5.92, 7.66, 40.22], [0.32, 9.52, 40.13], [-1.19, 11.67, 40.01], [0.81, 13.29, 39.48], [5.41, 3.88, 39.3], [3.69, 10.29, 38.92], [0.19, 2.07, 38.87], [2.21, 6.66, 38.66], [-1.91, 5.5, 38.6], [4.76, 6.24, 38.29], [-3.26, 9.05, 38.26], [-0.33, 15.08, 37.95], [-2.78, 11.6, 37.88], [2.21, 11.96, 37.68], [-6.73, 11.4, 37.64], [-1.25, 7.65, 37.26], [-0.59, 3.83, 37.06], [1.61, 5.17, 36.54], [3.12, 3.03, 36.43], [-4.97, 8.43, 36.34], [0.82, 10.43, 36.02], [5.4, 6.71, 35.85], [-1.4, 11.77, 35.58], [-0.67, 14.3, 35.44], [-2.91, 7.21, 35.21], [5.05, 4.29, 35.16], [1.31, 6.79, 34.55], [-3.25, 4.78, 34.55], [2.39, 2.42, 33.94], [2.32, 10.89, 33.88], [-5.13, 11.15, 33.66], [-2.51, 11.01, 33.51], [-0.01, 2.91, 33.25], [-1.98, 8.47, 33.07], [1.86, 13.29, 32.86], [4.23, 3.8, 32.67], [2.68, 5.95, 32.58], [4.75, 7.25, 31.45], [1.41, 9.46, 31.81], [-0.43, 15.94, 31.18], [-3.89, 7.6, 31.5], [-1.84, 12.28, 31.23], [-5.95, 11.08, 31.12], [0.74, 11.87, 30.97], [0.63, 3.16, 30.73], [3.73, 9.49, 30.56], [1.09, 5.8, 30.42], [6.85, 5.43, 28.8], [-2.63, 5.75, 30.28], [-5.14, 13.23, 29.82], [-4.6, 9.35, 29.63], [-2.21, 10.22, 29.75], [-0.99, 8.6, 28.27], [-0.91, 2.53, 28.63], [4.54, 4.6, 27.77], [1.17, 12.39, 28.5], [3.38, 6.37, 29.27], [3.42, 8.74, 28.0], [1.36, 1.4, 27.64], [1.16, 9.88, 28.26], [0.71, 15.8, 27.19]], "largest_force_eV_per_A": 0.054}, "notes_on_the_results": {"warnings": ["The slab of Ga₇Te₁₀ carries a field, by which its levels are put 0.77 eV lower at the interface than in its middle. The values are less sure for that.", "Alone, the slab of Ga₇Te₁₀ has states deep in its gap, as a face that isn't fully reconstructed does. Its bare levels, the dipole and the work may therefore be far from a real surface's, and so may the line-up where the crystals hardly bond.", "The joined cell has next to no gap in r²SCAN, so the offsets depend on how the states there are filled.", "The joined cell has rearranged, moving an atom of Ga in Ga₇Te₁₀ by 1.8 Å, and another search could end elsewhere.", "Alone, the slab of Ga₇Te₁₀ has rearranged, moving an atom of Ga by 2.0 Å, much as in the joined cell. Its bare levels are that slab's, and the work is measured against it."]}, "run_times": ["structure search with the learned potential PET-MAD and D3 (256 atoms): 373 s on 16 vCPUs (Intel Xeon).", "r²SCAN+rVV10 potentials and edges of a bulk crystal in our DFT code, 2 runs (2 to 34 atoms): 5 to 32 s each on 16 vCPUs (Intel Xeon).", "HSE06 band edges of a bulk crystal in our DFT code (2 atoms): 6 s on 16 vCPUs (AMD EPYC).", "HSE06 band edges of a bulk crystal in our DFT code (34 atoms): 57 s on 60 vCPUs (AMD EPYC).", "r²SCAN+rVV10 relaxation of a slab in our DFT code (256 atoms): 1,618 s on 60 vCPUs (Intel Xeon).", "r²SCAN+rVV10 single point of a slab in our DFT code (256 atoms): 391 s on 60 vCPUs (Intel Xeon).", "r²SCAN+rVV10 relaxation of a slab in our DFT code, 2 runs (120 to 136 atoms): 101 to 439 s each on 16 vCPUs (AMD EPYC).", "r²SCAN+rVV10 single point of a slab in our DFT code, 2 runs (120 to 136 atoms): 109 to 322 s each on 16 vCPUs (AMD EPYC, Intel Xeon).", "r²SCAN+rVV10 relaxation of a slab in our DFT code, with no result as it stopped with an error, 2 runs: 368 to 385 s each on 16 vCPUs (AMD EPYC).", "r²SCAN+rVV10 single point of a slab in our DFT code, with no result as it stopped with an error, 2 runs: 340 to 359 s each on 16 vCPUs (AMD EPYC)."]}